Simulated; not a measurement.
{"formula": "FrSeF6", "space_group": "R-3m", "property": "magnetic ordering temperature, exchange couplings and magnons", "method": {"name": "r²SCAN linear response, with a classical Monte Carlo", "program": "The DFT code and UppASD 6.0.2", "known_error": "Our tests had too few crystals with such spins to give its error."}, "notes": ["These values belong to the calculated collinear order, which may well not be the real one, and another order would have others.", "The spins are turned slightly, with all the electrons free to relax, and the energy is mapped on E = −Σ J e·e over pairs of unit vectors, so a positive J favours parallel spins.", "The response is on a k-mesh of 108 points, with 172 empty bands and a smearing of 0.05 eV.", "The Curie–Weiss temperature is much rougher than an ordering temperature, and can have the wrong sign where couplings compete.", "The values leave out spin–orbit coupling.", "The remaining notes are on the crystal's structure and ground state.", "Nearly all the compounds of Fr from which the hull is built are copies of like elements' compounds, so a missing competing phase is likelier than usual.", "r²SCAN can choose the wrong magnetic order, or give one to a crystal that really has none."], "caution": "Some of these results are doubtful; see the notes after them.", "values": {"neel_temperature_K": null}, "structure": {"cell": {"a": 8.087, "c": 8.166}, "sites": [["Fr", "3a", 0, 0, 0], ["Se", "3b", 0, 0, 0.5], ["F", "18h", 0.106, 0.894, 0.6308]], "relaxed_in": "r²SCAN", "starting_structure": "a guess, made by putting other elements into another crystal's structure, with its cell estimated from like compounds, by learned potentials and a fit to DFT's volumes"}, "ground_state": {"method": "r²SCAN", "program": "dft", "energy_above_hull_meV_per_atom": 29, "magnetic_order": "antiferromagnetic", "kind_of_order_is_decided_in_this_method": false}, "notes_on_the_results": {"notes": ["None of the figures below is given as a value, since its spins lie on molecules or small clusters, whose atoms turn together, and the model takes each atom for a spin of its own.", "In this calculation it is an insulator. Its spins are Se 0.22 and F 0.12 μB, as the DFT code shares out the whole cell's spin among its atoms, which gives them much of what they induce around them.", "The chief couplings in meV, each with the first atom's number of such neighbours and how their spins lie: Se–F +32.4 (6 at 1.83 Å, parallel); F–F +8.4 (2 at 2.57 Å, parallel), +8.5 (2 at 2.60 Å, parallel), −0.06 (2 at 3.24 Å, 33% opposed), +11.3 (1 at 3.66 Å, parallel), +0.01 (1 at 3.72 Å, 67% opposed).", "All of one atom's couplings add up to: Se +194, F +77.6 meV. In such a sum each counts as positive where it favours this order. The model fades them out between 7 and 14 Å, and each sum is of the faded ones, though the chief couplings are given whole. In the model, parallel spins lie 0.23 meV per spin above this order, with the structure held.", "This order isn't quite stable in the model, but cooling it in UppASD finds nothing that is lower by a thousandth of its energy.", "In a classical Monte Carlo (UppASD) it is disordered even at a twenty-fifth of the 407 K of mean field, so no ordering temperature or magnons are given. Its couplings of over a twentieth of the strongest join the spins only into small groups. The Curie–Weiss temperature is +403 K for these classical spins.", "With the same couplings, quantum spins that all had one S would have mean-field and Curie–Weiss temperatures (S + 1)/S times as large as these classical ones. But the model's moments differ in size, and if the real spins do too, no such factor holds.", "The remaining notes are on the crystal's structure and ground state.", "The magnetic order is undecided, since the lowest states are too close to rank with confidence.", "The gap depends on the order: in r²SCAN and on the same k-points, another state, with a net moment of 1.0 μB per formula unit, has a gap that is 0.26 eV narrower.", "Where a spin is spread over several atoms, as here, the gap in r²SCAN was typically about half of HSE06's in our tests."]}, "run_times": {"this_property": ["r²SCAN single point (16 atoms, 50 k-points, spin-polarised, light settings): 24 s on 4 vCPUs (Intel Xeon).", "r²SCAN single point with exchange couplings (16 atoms, 108 k-points, spin-polarised): 12 min on 16 vCPUs (Intel Xeon).", "UppASD, classical Heisenberg Monte Carlo temperature scan with the model's ground state and spin waves (14 spins and 3,656 couplings per cell, supercells of some thousands of spins): 12 s on 16 vCPUs (Intel Xeon).", "Together these used 3.2 vCPU-hours."]}}